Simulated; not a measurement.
{"formula": "Ag3GeP7", "space_group": "P2_1/m", "property": "band gap", "method": {"name": "HSE06, without phonons or spin–orbit coupling, but for the values that name the coupling", "program": "dft", "known_error": "In our tests on 80 compounds of Cu or Ag, HSE06 missed the measured gap by 0.35 eV on average, and was usually too narrow."}, "notes": ["HSE06's band edges were sought on its k-mesh, at points where the ground state's bands lie at or near their edges, and where its own levels pointed to a narrower gap. So a place that symmetry doesn't fix is usually taken from those bands, and is only rough.", "Coordinates of k are in the reciprocal axes of the conventional cell."], "structure": {"cell": {"a": 6.26, "b": 11.015, "c": 6.412, "beta": 107.21}, "sites": [["Ag", "2e", 0.0788, 0.25, 0.3205], ["Ag", "4f", 0.3053, 0.6101, 0.6877], ["Ge", "2e", 0.6939, 0.25, 0.9498], ["P", "2e", 0.2939, 0.25, 0.7308], ["P", "4f", 0.1701, 0.0814, 0.8396], ["P", "4f", 0.1969, 0.5993, 0.279], ["P", "4f", 0.2811, 0.0834, 0.1962]], "relaxed_in": "r²SCAN", "starting_structure": "a guess, made by putting other elements into another crystal's structure, and relaxing or resizing it with learned potentials"}, "values": {"band_gap_eV": 0.77, "gap_type": "indirect", "valence_top_at": "near k = (0.59, 0, −0.39)", "conduction_bottom_at": "near k = (0.24, 0.01, 0.4)", "least_direct_gap_eV": 0.84, "least_direct_gap_at": "near k = (0.3, 0, 0.38)", "band_gap_with_spin_orbit_eV": 0.77}, "ground_state": {"method": "r²SCAN", "program": "dft", "energy_above_hull_meV_per_atom": 0, "band_gap_eV": 0.38, "magnetic_order": "none"}, "notes_on_the_results": {"notes": ["At their nearest, the two edges' k-points lie 0.17 Å⁻¹ apart.", "Spin–orbit coupling doesn't change the gap in r²SCAN on this structure, and so is taken not to change HSE06's."]}, "run_times": {"this_property": ["HSE06 single point with band energies (22 atoms, 40 k-points, bands at 7 k-points): 42 s on 32 vCPUs (AMD EPYC).", "r²SCAN+SOC single point with band energies (22 atoms, 40 k-points, with a search for the band edges over many further k-points): 31 s on 16 vCPUs (AMD EPYC).", "Together these used 31 vCPU-minutes.", "Of these, the runs added for a study of the band edges with spin–orbit coupling (methods run: r²SCAN+SOC) used 8.3 vCPU-minutes.", "A calculation may also rest on runs that weren't added for it."]}}